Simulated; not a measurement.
{"series": "Local modes of N_O–v_In(+2) across hosts", "what_changes": "the host", "about": "These values are gathered from the members' own records, and the series may have further members that aren't given here. A pair of members is compared in the methods that have both. The methods disagree on it if two put it in opposite orders, each by more than any stated margin, and it's otherwise too close to tell if one is within that margin. Signs are counted likewise. A percentage is null where the mean size is within the margin. Agreement between methods doesn't show that they're right.", "quantities": [{"quantity": "the harmonic wavenumber of the highest local vibrational mode of the defect's light atoms and their neighbours, in cm⁻¹", "methods_and_checks": ["Plane-wave PAW DFT in VASP, by finite displacements, in cells of 64 to 224 sites. Each method relaxes the defect itself, on one fixed lattice. A mode counts as local only outside the host's phonon bands, so a defect with none may still vibrate faster than one whose mode lies in a gap between them. Another method's value is for the mode that is highest in r²SCAN, though it may not be that method's own highest. It's r²SCAN's value times their ratio, which may be from a smaller cell or fewer k-points. A small v is a vacancy. For modes of heavier atoms, r²SCAN passed a check against 45 measured lines in semiconductors, with none in an oxide. It found no mode for one. Its harmonic values of the rest were 2.0% off on average and 9% at worst, and its changes between defects in one host were 8% off, with the right sign in 269 of the 270 that were over 3%. HSE06 was about 2% off, and PBEsol and RPBE 3 to 4% too low."], "members": [{"member": "bixbyite In₂O₃", "note": "In r²SCAN it lies 111% above the host's phonon bands. The light atom with the largest share is N (50%), which is nearest to O at 1.25 Å and O at 1.27 Å.", "r²SCAN": 1325.0, "HSE06": 1417.0, "PBEsol": 1294.0, "RPBE": 1276.0}, {"member": "crystalline InGaZnO₄, with Ga and Zn ordered in rows", "note": "In r²SCAN it lies 83% above the host's phonon bands. The light atom with the largest share is N (53%), which is nearest to O at 1.26 Å and O at 1.27 Å.", "r²SCAN": 1276.0, "HSE06": 1382.0, "PBEsol": 1247.0, "RPBE": 1215.0}], "agreement": {"margin": 10.0, "all methods": {"on_each_member's_sign": {"agree": 2, "disagree": 0}, "on_each_pair's_order": {"agree": 1, "disagree": 0}}, "HSE06 against r²SCAN": {"on_each_member's_sign": {"agree": 2, "disagree": 0}, "on_each_pair's_order": {"agree": 1, "disagree": 0}, "mean_difference": 99.0, "mean_absolute_difference_as_percent_of_the_mean_size": 7.6, "mean_absolute_difference_in_changes_between_members_as_percent_of_their_mean_size": 28.6}, "PBEsol against r²SCAN": {"on_each_member's_sign": {"agree": 2, "disagree": 0}, "on_each_pair's_order": {"agree": 1, "disagree": 0}, "mean_difference": -30.0, "mean_absolute_difference_as_percent_of_the_mean_size": 2.3, "mean_absolute_difference_in_changes_between_members_as_percent_of_their_mean_size": 4.1}, "RPBE against r²SCAN": {"on_each_member's_sign": {"agree": 2, "disagree": 0}, "on_each_pair's_order": {"agree": 1, "disagree": 0}, "mean_difference": -55.0, "mean_absolute_difference_as_percent_of_the_mean_size": 4.2, "mean_absolute_difference_in_changes_between_members_as_percent_of_their_mean_size": 24.5}}}]}